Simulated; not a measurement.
{"material": "amorphous Si₆₅Al₂₇Y₈ oxide", "family": "silicate, aluminate and oxynitride glasses", "design": {"Al": 27, "Mg": 0, "Sr": 0, "La": 0, "Y": 8, "Sc": 0, "Ta": 0, "Ti": 0, "nitrogen": 0}, "nominal_atomic_percent": {"Si": 23.01, "Al": 9.56, "Y": 2.83, "O": 64.6}, "method": "One small cell of this glass, which a learned potential quenched from the melt. r²SCAN in the DFT code relaxed the atoms without spin, in a cell whose volume the potential had set, and HSE06 was run on the result. A gap lies between a cell's highest filled and lowest empty levels at Γ, so tail and defect states count. The formation energy is from the elements' crystals and O₂ and N₂ molecules, with no correction. The quench is many orders of magnitude faster than any real melt's, and the glass has no hydrogen or pores, so a deposited film may be denser or lighter. This composition may crystallise or unmix when it is really melted.", "check_against_measurements": "None of these values has been checked against measurements.", "atoms_in_the_cell": {"Al": 8, "O": 53, "Si": 19, "Y": 2}, "shows_crystalline_order": false, "formation_energy_ev_per_atom": -3.004, "r2scan_gap_ev": 4.756, "hse06_gap_ev": 5.853, "relaxation": {"converged": true, "steps": 9, "energy_change_ev": -0.101, "largest_force_left_ev_per_angstrom": 0.015}, "structure_from_the_learned_potential": {"cubic_cell_side_angstrom": 10.539, "positions_angstrom": {"Al": [[0.087, 5.287, 6.496], [3.242, 4.77, 5.772], [2.477, 3.229, 7.866], [8.843, 0.183, 7.728], [10.112, 7.078, 0.872], [9.369, 1.892, 2.036], [3.374, 0.924, 6.073], [6.051, 4.249, 0.715]], "O": [[8.632, 10.158, 9.374], [1.849, 4.048, 1.043], [5.523, 3.927, 9.626], [4.624, 5.121, 1.322], [9.919, 6.653, 7.239], [1.731, 4.673, 6.687], [5.796, 5.9, 7.855], [6.403, 9.696, 0.629], [10.032, 1.433, 8.06], [9.366, 7.551, 4.895], [8.795, 3.763, 9.009], [1.837, 9.831, 2.667], [6.519, 3.403, 7.225], [1.436, 7.264, 4.22], [9.982, 3.638, 6.688], [9.44, 9.347, 6.854], [1.041, 7.656, 0.215], [8.691, 8.345, 0.694], [4.861, 1.35, 0.598], [5.069, 8.498, 7.854], [0.266, 10.197, 0.579], [4.363, 9.899, 2.264], [2.817, 3.858, 4.261], [0.854, 3.554, 8.962], [3.504, 8.836, 4.486], [5.954, 3.282, 2.262], [3.03, 10.005, 6.908], [3.673, 6.947, 2.788], [2.126, 5.66, 9.51], [7.64, 4.944, 0.602], [3.225, 0.901, 4.256], [7.454, 7.648, 6.865], [3.173, 2.307, 9.192], [0.471, 1.524, 2.648], [6.909, 7.616, 9.479], [6.359, 2.491, 4.833], [2.42, 1.179, 0.894], [8.399, 2.543, 3.293], [3.719, 10.216, 9.474], [10.2, 5.391, 0.001], [6.086, 7.287, 1.442], [3.733, 7.38, 0.219], [4.938, 1.358, 6.622], [10.027, 6.655, 2.508], [8.599, 0.478, 1.399], [7.564, 1.002, 6.844], [9.606, 3.062, 0.811], [3.704, 6.347, 5.34], [2.129, 2.134, 6.492], [10.528, 5.18, 4.707], [4.017, 4.118, 7.307], [2.566, 8.061, 8.576], [6.369, 0.831, 2.768]], "Si": [[5.549, 0.179, 1.549], [9.956, 2.994, 8.179], [4.527, 6.738, 1.457], [5.504, 4.317, 8.076], [6.385, 1.987, 6.403], [1.18, 4.607, 10.265], [9.192, 10.039, 0.298], [6.291, 7.433, 7.978], [3.259, 10.03, 3.449], [2.337, 7.24, 9.923], [6.803, 2.32, 3.307], [6.97, 8.204, 0.418], [8.931, 4.246, 0.014], [3.62, 9.222, 8.148], [1.211, 0.401, 1.681], [9.054, 7.842, 6.496], [3.517, 1.107, 10.163], [10.458, 6.691, 4.035], [3.058, 7.306, 4.247]], "Y": [[3.474, 3.36, 2.239], [0.859, 2.977, 4.883]]}}, "structure_relaxed_by_dft": {"cubic_cell_side_angstrom": 10.539, "positions_angstrom": {"Al": [[0.068, 5.273, 6.513], [3.264, 4.822, 5.805], [2.492, 3.229, 7.867], [8.845, 0.181, 7.723], [10.106, 7.078, 0.89], [9.346, 1.89, 2.023], [3.411, 0.904, 6.078], [6.049, 4.264, 0.703]], "O": [[8.6, 10.128, 9.37], [1.822, 4.031, 1.079], [5.583, 3.925, 9.606], [4.597, 5.132, 1.25], [9.918, 6.65, 7.247], [1.731, 4.651, 6.676], [5.794, 5.916, 7.847], [6.382, 9.685, 0.611], [10.029, 1.425, 8.13], [9.397, 7.559, 4.905], [8.796, 3.789, 9.0], [1.82, 9.847, 2.666], [6.537, 3.431, 7.182], [1.456, 7.222, 4.21], [9.993, 3.608, 6.701], [9.471, 9.351, 6.856], [1.022, 7.658, 0.215], [8.679, 8.341, 0.707], [4.861, 1.334, 0.563], [5.084, 8.511, 7.867], [0.237, 10.207, 0.57], [4.341, 9.909, 2.244], [2.851, 3.89, 4.291], [0.864, 3.557, 8.976], [3.491, 8.848, 4.464], [5.903, 3.3, 2.251], [3.037, 9.983, 6.899], [3.702, 6.882, 2.821], [2.145, 5.654, 9.558], [7.658, 4.915, 0.638], [3.244, 0.9, 4.263], [7.472, 7.674, 6.877], [3.188, 2.299, 9.182], [0.447, 1.522, 2.631], [6.911, 7.596, 9.481], [6.315, 2.477, 4.808], [2.397, 1.169, 0.869], [8.355, 2.583, 3.233], [3.684, 10.195, 9.466], [10.202, 5.381, 0.023], [6.078, 7.272, 1.432], [3.701, 7.424, 0.252], [4.949, 1.372, 6.666], [10.038, 6.635, 2.516], [8.573, 0.48, 1.395], [7.602, 1.036, 6.815], [9.612, 3.013, 0.755], [3.72, 6.4, 5.394], [2.153, 2.117, 6.499], [10.526, 5.174, 4.726], [4.028, 4.125, 7.316], [2.568, 8.032, 8.556], [6.344, 0.854, 2.738]], "Si": [[5.54, 0.177, 1.53], [9.951, 2.982, 8.196], [4.518, 6.744, 1.457], [5.534, 4.331, 8.057], [6.392, 1.999, 6.392], [1.178, 4.59, 10.288], [9.165, 10.045, 0.293], [6.3, 7.443, 7.966], [3.246, 10.044, 3.432], [2.329, 7.246, 9.927], [6.771, 2.331, 3.285], [6.959, 8.196, 0.413], [8.936, 4.23, 0.013], [3.623, 9.204, 8.14], [1.192, 0.401, 1.664], [9.075, 7.851, 6.505], [3.509, 1.095, 10.156], [10.466, 6.681, 4.045], [3.071, 7.311, 4.258]], "Y": [[3.488, 3.409, 2.269], [0.922, 2.979, 4.927]]}}, "run_times": ["a learned potential's quench at 7 K/ps in LAMMPS, 4 melts to a run, 4 runs (401 atoms): 4,812 to 4,901 s each on 4 vCPUs (AMD EPYC).", "a learned potential's quench of 6 small cells in LAMMPS (79 atoms): 186 s on 4 vCPUs (AMD EPYC).", "r²SCAN relaxation, 6 runs (79 to 82 atoms): 25 to 59 s each on 16 vCPUs (AMD EPYC, Intel Xeon).", "r²SCAN single point, 6 runs (79 to 82 atoms): 7 to 17 s each on 16 vCPUs (AMD EPYC, Intel Xeon).", "HSE06 single point, 6 runs (79 to 82 atoms): 21 to 32 s each on 16 vCPUs (AMD EPYC, Intel Xeon)."]}